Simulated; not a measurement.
{"series": "Selective deposition: Al(iBu)₃ [triisobutylaluminium] on a layer of each inhibitor on bare Ru(0001)", "what_changes": "the inhibitor", "about": "These values are gathered from the members' own records, and the series may have further members that aren't given here. A pair of members is compared in the methods that have both. The methods disagree on it if two put it in opposite orders, each by more than any stated margin, and it's otherwise too close to tell if one is within that margin. Signs are counted likewise. A percentage is null where the mean size is within the margin. Agreement between methods doesn't show that they're right.", "quantities": [{"quantity": "the whole precursor's adsorption energy on the full layer, in eV", "methods_and_checks": ["Plane-wave PAW DFT on slabs in the DFT code. Learned potentials proposed the structures, r²SCAN+rVV10 converged them, and any other method is a single point on those. Energies have no zero-point terms. Each member has the fastest of its searched reactions, by transition-state theory at 250 °C and 10 Pa, so the sort can change along the series. A product can fall back until its by-product leaves, or until a further step uses it up, which is assumed to take a second. An H atom that splits off an arriving molecule on a metal is assumed not to return. The layer is one packing in a small periodic cell, on an ideal slab, and a missing molecule repeats in every cell. A real layer has a range of gaps, and boundaries and dirt, and can spread aside to make room. A co-reactant can also change it, as by hydrolysing a silane's remaining ligands. So these numbers don't say whether a real film grows. No barrier in a layer has been checked against a measurement. Forty cases on layers were searched again, from another seed and with twice the effort. In r²SCAN+rVV10, 76 bound states moved by 0.06 eV on average (5% of the binding), and three were lower by 0.2 to 0.9 eV. 126 reactions' tops moved by 0.15 eV (13% of their mean distance from the gas's level): 12 were lower by 0.2 to 1.3 eV, and 14 higher by 0.2 to 1.0. So the fastest rate at 250 °C moved over a hundredfold on 17 of 75 faces. Both searches share their potentials and their rules for sites, and can miss the same path. These are calculated steps on ideal slabs, and no forecast of whether or where a film grows, even where the methods agree. A rule that we built on such steps called 22 of 50 published cases of selective deposition rightly (44%), where always saying “no selectivity” gets 25."], "members": [{"member": "BuSH [butanethiol]", "r²SCAN+rVV10": -0.7, "rev-vdW-DF2": -0.61, "optB88-vdW": -0.98}, {"member": "SiMe₃(NMe₂) [(dimethylamino)trimethylsilane]", "r²SCAN+rVV10": -1.13, "rev-vdW-DF2": -0.86, "optB88-vdW": -1.3}, {"member": "aniline", "r²SCAN+rVV10": -1.98, "rev-vdW-DF2": -1.67, "optB88-vdW": -1.99}], "agreement": {"margin": 0.1, "all methods": {"on_each_member's_sign": {"agree": 3, "disagree": 0}, "on_each_pair's_order": {"agree": 3, "disagree": 0}}, "rev-vdW-DF2 against r²SCAN+rVV10": {"on_each_member's_sign": {"agree": 3, "disagree": 0}, "on_each_pair's_order": {"agree": 3, "disagree": 0}, "mean_difference": 0.223, "mean_absolute_difference_as_percent_of_the_mean_size": 17.6, "mean_absolute_difference_in_changes_between_members_as_percent_of_their_mean_size": 17.2}, "optB88-vdW against r²SCAN+rVV10": {"on_each_member's_sign": {"agree": 3, "disagree": 0}, "on_each_pair's_order": {"agree": 3, "disagree": 0}, "mean_difference": -0.153, "mean_absolute_difference_as_percent_of_the_mean_size": 12.1, "mean_absolute_difference_in_changes_between_members_as_percent_of_their_mean_size": 21.1}}}, {"quantity": "the energy of the fastest reaction's top on the full layer, from the reactants, in eV", "methods_and_checks": ["Plane-wave PAW DFT on slabs in the DFT code. Learned potentials proposed the structures, r²SCAN+rVV10 converged them, and any other method is a single point on those. Energies have no zero-point terms. Each member has the fastest of its searched reactions, by transition-state theory at 250 °C and 10 Pa, so the sort can change along the series. A product can fall back until its by-product leaves, or until a further step uses it up, which is assumed to take a second. An H atom that splits off an arriving molecule on a metal is assumed not to return. The layer is one packing in a small periodic cell, on an ideal slab, and a missing molecule repeats in every cell. A real layer has a range of gaps, and boundaries and dirt, and can spread aside to make room. A co-reactant can also change it, as by hydrolysing a silane's remaining ligands. So these numbers don't say whether a real film grows. No barrier in a layer has been checked against a measurement. Forty cases on layers were searched again, from another seed and with twice the effort. In r²SCAN+rVV10, 76 bound states moved by 0.06 eV on average (5% of the binding), and three were lower by 0.2 to 0.9 eV. 126 reactions' tops moved by 0.15 eV (13% of their mean distance from the gas's level): 12 were lower by 0.2 to 1.3 eV, and 14 higher by 0.2 to 1.0. So the fastest rate at 250 °C moved over a hundredfold on 17 of 75 faces. Both searches share their potentials and their rules for sites, and can miss the same path. These are calculated steps on ideal slabs, and no forecast of whether or where a film grows, even where the methods agree. A rule that we built on such steps called 22 of 50 published cases of selective deposition rightly (44%), where always saying “no selectivity” gets 25."], "members": [{"member": "BuSH [butanethiol]", "note": "Al(iBu)₃ → C₁₂H₂₆Al* + H*, by C–H scission. Its top is a constrained structure, and no saddle. Somewhere on its path inhibitors have moved across the face, with no barrier calculated for that.", "r²SCAN+rVV10": 2.87, "rev-vdW-DF2": 3.29, "optB88-vdW": 3.03}, {"member": "SiMe₃(NMe₂) [(dimethylamino)trimethylsilane]", "note": "Al(iBu)₃ → C₁₂H₂₆Al* + H*, by C–H scission. Somewhere on its path inhibitors have moved across the face, with no barrier calculated for that.", "r²SCAN+rVV10": -0.23, "rev-vdW-DF2": -0.04, "optB88-vdW": -0.42}, {"member": "aniline", "note": "Al(iBu)₃ → C₁₂H₂₆Al* + H*, by C–H scission.", "r²SCAN+rVV10": -0.79, "rev-vdW-DF2": -0.44, "optB88-vdW": -0.61}], "agreement": {"margin": 0.1, "all methods": {"on_each_member's_sign": {"agree": 2, "disagree": 0, "too_close_to_tell": 1}, "on_each_pair's_order": {"agree": 3, "disagree": 0}}, "rev-vdW-DF2 against r²SCAN+rVV10": {"on_each_member's_sign": {"agree": 2, "disagree": 0, "too_close_to_tell": 1}, "on_each_pair's_order": {"agree": 3, "disagree": 0}, "mean_difference": 0.32, "mean_absolute_difference_as_percent_of_the_mean_size": 24.7, "mean_absolute_difference_in_changes_between_members_as_percent_of_their_mean_size": 6.3}, "optB88-vdW against r²SCAN+rVV10": {"on_each_member's_sign": {"agree": 3, "disagree": 0}, "on_each_pair's_order": {"agree": 3, "disagree": 0}, "mean_difference": 0.05, "mean_absolute_difference_as_percent_of_the_mean_size": 13.6, "mean_absolute_difference_in_changes_between_members_as_percent_of_their_mean_size": 10.1}}}, {"quantity": "the whole precursor's adsorption energy on the layer with one molecule missing, in eV", "methods_and_checks": ["Plane-wave PAW DFT on slabs in the DFT code. Learned potentials proposed the structures, r²SCAN+rVV10 converged them, and any other method is a single point on those. Energies have no zero-point terms. Each member has the fastest of its searched reactions, by transition-state theory at 250 °C and 10 Pa, so the sort can change along the series. A product can fall back until its by-product leaves, or until a further step uses it up, which is assumed to take a second. An H atom that splits off an arriving molecule on a metal is assumed not to return. The layer is one packing in a small periodic cell, on an ideal slab, and a missing molecule repeats in every cell. A real layer has a range of gaps, and boundaries and dirt, and can spread aside to make room. A co-reactant can also change it, as by hydrolysing a silane's remaining ligands. So these numbers don't say whether a real film grows. No barrier in a layer has been checked against a measurement. Forty cases on layers were searched again, from another seed and with twice the effort. In r²SCAN+rVV10, 76 bound states moved by 0.06 eV on average (5% of the binding), and three were lower by 0.2 to 0.9 eV. 126 reactions' tops moved by 0.15 eV (13% of their mean distance from the gas's level): 12 were lower by 0.2 to 1.3 eV, and 14 higher by 0.2 to 1.0. So the fastest rate at 250 °C moved over a hundredfold on 17 of 75 faces. Both searches share their potentials and their rules for sites, and can miss the same path. These are calculated steps on ideal slabs, and no forecast of whether or where a film grows, even where the methods agree. A rule that we built on such steps called 22 of 50 published cases of selective deposition rightly (44%), where always saying “no selectivity” gets 25."], "members": [{"member": "BuSH [butanethiol]", "r²SCAN+rVV10": -0.79, "rev-vdW-DF2": -0.69, "optB88-vdW": -1.16}, {"member": "SiMe₃(NMe₂) [(dimethylamino)trimethylsilane]", "r²SCAN+rVV10": -2.29, "rev-vdW-DF2": -1.87, "optB88-vdW": -2.23}, {"member": "aniline", "rev-vdW-DF2": -1.92, "optB88-vdW": -2.07}]}, {"quantity": "the energy of the fastest reaction's top on the layer with one molecule missing, from the reactants, in eV", "methods_and_checks": ["Plane-wave PAW DFT on slabs in the DFT code. Learned potentials proposed the structures, r²SCAN+rVV10 converged them, and any other method is a single point on those. Energies have no zero-point terms. Each member has the fastest of its searched reactions, by transition-state theory at 250 °C and 10 Pa, so the sort can change along the series. A product can fall back until its by-product leaves, or until a further step uses it up, which is assumed to take a second. An H atom that splits off an arriving molecule on a metal is assumed not to return. The layer is one packing in a small periodic cell, on an ideal slab, and a missing molecule repeats in every cell. A real layer has a range of gaps, and boundaries and dirt, and can spread aside to make room. A co-reactant can also change it, as by hydrolysing a silane's remaining ligands. So these numbers don't say whether a real film grows. No barrier in a layer has been checked against a measurement. Forty cases on layers were searched again, from another seed and with twice the effort. In r²SCAN+rVV10, 76 bound states moved by 0.06 eV on average (5% of the binding), and three were lower by 0.2 to 0.9 eV. 126 reactions' tops moved by 0.15 eV (13% of their mean distance from the gas's level): 12 were lower by 0.2 to 1.3 eV, and 14 higher by 0.2 to 1.0. So the fastest rate at 250 °C moved over a hundredfold on 17 of 75 faces. Both searches share their potentials and their rules for sites, and can miss the same path. These are calculated steps on ideal slabs, and no forecast of whether or where a film grows, even where the methods agree. A rule that we built on such steps called 22 of 50 published cases of selective deposition rightly (44%), where always saying “no selectivity” gets 25."], "members": [{"member": "BuSH [butanethiol]", "note": "Al(iBu)₃ → C₁₂H₂₆Al* + H*, by C–H scission.", "r²SCAN+rVV10": 0.09, "rev-vdW-DF2": 0.28, "optB88-vdW": -0.06}, {"member": "SiMe₃(NMe₂) [(dimethylamino)trimethylsilane]", "note": "Al(iBu)₃ → Al(iBu)₂* + iBu*. Its top is a constrained structure, and no saddle.", "rev-vdW-DF2": -1.97, "optB88-vdW": -2.29}, {"member": "aniline", "note": "Al(iBu)₃ → Al(iBu)₂* + iBu*. Its top is a constrained structure, and no saddle.", "r²SCAN+rVV10": -2.45, "rev-vdW-DF2": -2.06, "optB88-vdW": -2.21}]}]}